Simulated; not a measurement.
{"subject": "Diffusion of S in place of Ru, with one Ru vacancy, along the Σ9 (221)[1-10] symmetric tilt boundary of RuAl (CsCl type)", "series": ["Vacancies, alone or with a guest, diffusing along the Σ9 (221)[1-10] symmetric tilt boundary of RuAl (CsCl type), in which the moving element changes", "Diffusion of S in place of Ru, with one Ru vacancy, along grain boundaries of RuAl (CsCl type), in which the boundary changes"], "method": "Plane-wave PAW r²SCAN, at a cutoff of 450 eV, with no spin–orbit coupling, zero-point energy, tunnelling or entropy. The periodic cell has 144 sites and one defect, 8.9 Å from its images. Its size is fixed, as are the atoms at its second boundary, 12.2 Å away. The perfect crystal's cell has 128 sites, and meshes that are about as dense. The perfect crystal's lowest form was also relaxed in r²SCAN in a cell of 432 sites. That changes its lowest energy by -0.22 eV in r²SCAN, and the segregation energies count from there. PBEsol and RPBE take r²SCAN's change. The perfect crystal's barriers are still the smaller cell's. A learned potential proposed the defect's forms and the hops between them, some of several atoms at once, within about 4.5 Å of the boundary. An optimiser of ours then relaxed on r²SCAN's forces the forms that might be lowest, and the forms and saddles of the lowest routes, aiming at 0.03 eV/Å, on 5 k-points and with a Gaussian smearing of 0.25 eV. Those runs had no spin. It passed by those of the host's hops that the potential, corrected by the case's DFT results, put about 0.3 eV or more under their route's top. Hops in which atoms pass from site to site in a ring round the cell, or that take an antisite about half its width from the rest of the defect, were left out. Each relaxed hop was traced from end to end, in steps that move no atom by more than about 1 Å, so a short one may have no points but its ends and its top. No frequencies were calculated. Each energy is a single point on 30 k-points, with a search for lower electronic states, extrapolated from a smearing of 0.15 eV. There the program solves a few k-points and interpolates to the rest, and the search's trials take a coarser mesh. The other methods are such single points on r²SCAN's deciding structures, on 30 k-points, scaled to their own volume of RuAl: PBEsol (360 eV, lengths × 0.9975) and RPBE (360 eV, lengths × 1.0131). Lengths, charges and moments are r²SCAN's. A route is a chain of hops that carries S on without end, at least partly along the named direction, and its migration barrier is its highest point over that defect's lowest form. A guest and its vacancy or extra atom travel together, within about half the cell's width, so routes on which they part are left out. Of the host's atoms only Ru was sent from site to site, so forms and routes with antisites weren't sought, though any that turned up count. They could raise or lower the barrier. Each migration barrier counts from the lowest state in its own cell, so where the boundary binds the mover it can have a higher one than the crystal and still carry more.", "known_errors": "In random cases without a gap, a second search, twice as hard and on another potential, changed the easiest direction's value by 0.03 eV on average (2% of the mean value), and by over 0.1 eV in 4 of 32, and the other direction's by 0.02 eV on average (1% of the mean value), and by over 0.1 eV in 3 of 32. In tests, mostly of metals' grain boundaries, a new search in a cell of about twice the area changed the easiest direction's value by 0.15 eV on average (8% of the mean value), and by over 0.1 eV in 7 of 12, and the other direction's by 0.13 eV on average (6% of the mean value), and by over 0.1 eV in 3 of 11. One ordered boundary or interface at 0 K isn't a real one, which is more disordered and has many routes. ", "lab_check": "Too few measurements could be compared to pass or fail our migration barriers in conducting compounds. The mean error of r²SCAN was 1.56 eV for 3 loosely measured activation energies of guests in films of TiN (205% of their size, with all of ours too high). Such measurements disagree widely, and a film may have open gaps between its grains.", "clean_boundary": {"method": "r²SCAN", "crystal": "CsCl type", "sigma": 9, "disorientation_deg": 38.94, "energy_J_m2": 1.582, "excess_volume_A": 0.28, "work_of_separation_J_m2": 3.98, "roomiest_hole_radius_A": 2.03, "roomiest_hole_radius_in_the_bulk_A": 1.67, "repeat_in_coincidence_cells": 1, "found_by": "A search of 1,009 trials on interatomic potentials, ranked by the learned PET-MAD, varied the grains' slide, the boundary's number of atoms and its repeat, at the crystal's composition. r²SCAN relaxed the lowest candidates, and this is the lowest of those that ended soundly, or the simplest that ties with it. Another form lies within 3% of its energy."}, "doubts": ["Some of these results are doubtful; see the notes after them."], "in_the_perfect_crystal": [{"defect": "S in place of Ru, with one Ru vacancy", "searched": {"PET-MAD": {"starts": 22, "forms": 6, "paths": 66}, "r²SCAN": {"forms": 5, "paths": 2, "further_tops_looked_at": 7}}, "forms": [{"form": "A", "S": {"neighbours_A": {"Ru": [2.27, 2.31, 2.39, 2.4, 2.42, 2.43]}, "next_atom_beyond_those_A": 2.86, "Voronoi_volume_A3": 13.4, "from_the_nearest_Ru_site_A": 2.28, "Bader_charge_e": -0.65}, "antisites": ["Al on Ru, 3.0 Å from the empty site", "S on Al, 2.6 Å from the empty site"], "element_of_the_empty_site": "Ru", "emptiest_Ru_site_before_it_was_emptied": {"neighbours_A": {"Al": [2.58, 2.58, 2.58, 2.58, 2.58, 2.58, 2.58, 2.58], "Ru": [2.98, 2.98, 2.98, 2.98, 2.98, 2.98]}, "next_atom_beyond_those_A": 4.22, "Voronoi_volume_A3": 13.3}, "nearest_atom_to_that_site_now_A": 2.59, "S_to_that_A": 2.82, "host_atoms_well_off_their_sites": 1, "over_the_lowest_form_eV": {"r²SCAN": 0.0}}, {"form": "B", "S": {"neighbours_A": {"Ru": [2.28, 2.34, 2.34, 2.36, 2.48, 2.48]}, "next_atom_beyond_those_A": 2.82, "Voronoi_volume_A3": 13.2, "from_the_nearest_Ru_site_A": 2.34, "Bader_charge_e": -0.66}, "antisites": ["Al on Ru, 4.2 Å from the empty site", "S on Al, 2.6 Å from the empty site"], "element_of_the_empty_site": "Ru", "emptiest_Ru_site_before_it_was_emptied": {"neighbours_A": {"Al": [2.58, 2.58, 2.58, 2.58, 2.58, 2.58, 2.58, 2.58], "Ru": [2.98, 2.98, 2.98, 2.98, 2.98, 2.98]}, "next_atom_beyond_those_A": 4.22, "Voronoi_volume_A3": 13.3}, "nearest_atom_to_that_site_now_A": 0.03, "S_to_that_A": 2.84, "host_atoms_well_off_their_sites": 1, "over_the_lowest_form_eV": {"r²SCAN": 0.24}}, {"form": "C", "S": {"neighbours_A": {"Al": [2.32, 2.59, 2.59, 2.69, 2.86, 2.94, 2.95], "Ru": [2.51, 2.58, 2.59]}, "next_atom_beyond_those_A": 3.23, "Voronoi_volume_A3": 14.3, "from_the_nearest_Ru_site_A": 0.6, "Bader_charge_e": -1.22}, "emptiest_Ru_site_before_it_was_emptied": {"neighbours_A": {"Al": [2.58, 2.58, 2.58, 2.58, 2.58, 2.58, 2.58, 2.58], "Ru": [2.98, 2.98, 2.98, 2.98, 2.98, 2.98]}, "next_atom_beyond_those_A": 4.22, "Voronoi_volume_A3": 13.3}, "nearest_atom_to_that_site_now_A": 2.47, "S_to_that_A": 4.32, "over_the_lowest_form_eV": {"r²SCAN": 0.98}}], "main_hops": [{"hop": 1, "between_forms": ["B", "C"], "atoms_that_move_A": [["S", 2.98], ["Al", 2.57]], "S_at_the_top": {"neighbours_A": {"Ru": [2.31, 2.43, 2.43], "Al": [2.35, 2.57, 2.58, 2.68]}, "next_atom_beyond_those_A": 3.14, "Voronoi_volume_A3": 14.7, "Bader_charge_e": -1.11}, "top_over_its_two_ends_eV": {"r²SCAN": [1.44, 0.71]}, "top_over_the_lowest_form_eV": {"r²SCAN": 1.68}}, {"hop": 2, "between_forms": ["A", "A"], "atoms_that_move_A": [["Al", 3.36]], "Al_at_the_top": {"neighbours_A": {"S": [2.31], "Al": [2.47, 2.47, 2.65], "Ru": [2.89, 2.9, 2.9, 2.9]}, "next_atom_beyond_those_A": 3.53, "Voronoi_volume_A3": 18.1, "Bader_charge_e": 0.52, "moment_muB": 0.01}, "top_over_its_two_ends_eV": {"r²SCAN": [2.17, 2.17]}, "top_over_the_lowest_form_eV": {"r²SCAN": 2.17}}], "lowest_route_in_any_direction": {"hops_in_a_repeat": 9, "repeat_A": 2.99, "highest_hop": 2, "migration_barrier_eV": {"r²SCAN": 2.17, "PBEsol": 2.06, "RPBE": 1.96}}}], "at_the_boundary": [{"defect": "S in place of Ru, with one Ru vacancy", "searched": {"PET-MAD": {"starts": 85, "forms": 95, "paths": 523}, "r²SCAN": {"forms": 20, "paths": 14, "further_tops_looked_at": 4}}, "forms": [{"form": "A", "S": {"height_A": 0.81, "neighbours_A": {"Al": [2.31, 2.52, 2.57, 2.74], "Ru": [2.47, 2.52]}, "next_atom_beyond_those_A": 3.19, "Voronoi_volume_A3": 17.0, "from_the_nearest_Ru_site_A": 0.98, "Bader_charge_e": -1.4}, "emptiest_Ru_site_before_it_was_emptied": {"height_A": 1.27, "neighbours_A": {"Al": [2.5, 2.5, 2.57, 2.68, 2.68, 2.77, 2.77], "Ru": [2.53, 2.75, 2.75, 2.95, 3.11]}, "next_atom_beyond_those_A": 3.95, "Voronoi_volume_A3": 13.8}, "nearest_atom_to_that_site_now_A": 2.24, "S_to_that_A": 2.24, "over_the_lowest_form_eV": {"r²SCAN": 0.0}}, {"form": "B", "S": {"height_A": 2.89, "neighbours_A": {"Ru": [2.29, 2.3, 2.31, 2.39, 2.4], "Al": [2.51]}, "next_atom_beyond_those_A": 2.85, "Voronoi_volume_A3": 13.3, "from_the_nearest_Ru_site_A": 2.35, "Bader_charge_e": -0.78}, "antisites": ["Al on Ru, 4.1 Å from the empty site", "S on Al, 2.5 Å from the empty site"], "element_of_the_empty_site": "Ru", "emptiest_Ru_site_before_it_was_emptied": {"height_A": 2.19, "neighbours_A": {"Al": [2.34, 2.51, 2.51, 2.56, 2.56, 2.56, 2.58, 3.03], "Ru": [2.89, 2.98, 2.98, 3.11, 3.12, 3.12]}, "next_atom_beyond_those_A": 4.07, "Voronoi_volume_A3": 13.3}, "nearest_atom_to_that_site_now_A": 2.06, "S_to_that_A": 2.65, "host_atoms_well_off_their_sites": 1, "over_the_lowest_form_eV": {"r²SCAN": 0.51}}, {"form": "C", "S": {"height_A": 2.36, "neighbours_A": {"Ru": [2.32, 2.34, 2.36, 2.38, 2.45]}, "next_atom_beyond_those_A": 2.76, "Voronoi_volume_A3": 14.4, "from_the_nearest_Ru_site_A": 1.96, "Bader_charge_e": -0.68}, "antisites": ["Al on Ru, 4.2 Å from the empty site", "S on Al, 2.5 Å from the empty site"], "element_of_the_empty_site": "Ru", "emptiest_Ru_site_before_it_was_emptied": {"height_A": 2.94, "neighbours_A": {"Al": [2.52, 2.61, 2.61, 2.66, 2.66, 2.69, 2.7, 3.02], "Ru": [2.75, 2.75, 2.89, 3.07, 3.09, 3.09]}, "next_atom_beyond_those_A": 4.18, "Voronoi_volume_A3": 14.0}, "nearest_atom_to_that_site_now_A": 0.21, "S_to_that_A": 3.16, "host_atoms_well_off_their_sites": 1, "over_the_lowest_form_eV": {"r²SCAN": 0.59}}, {"form": "D", "S": {"height_A": 2.99, "neighbours_A": {"Ru": [2.25, 2.32, 2.32, 2.41, 2.42], "Al": [2.51]}, "next_atom_beyond_those_A": 2.85, "Voronoi_volume_A3": 13.6, "from_the_nearest_Ru_site_A": 2.27, "Bader_charge_e": -0.8, "moment_muB": 0.0}, "antisites": ["Al on Ru, 5.0 Å from the empty site", "S on Al, 2.5 Å from the empty site"], "element_of_the_empty_site": "Ru", "emptiest_Ru_site_before_it_was_emptied": {"height_A": 1.27, "neighbours_A": {"Al": [2.5, 2.5, 2.57, 2.68, 2.68, 2.77, 2.77], "Ru": [2.53, 2.75, 2.75, 2.95, 3.11]}, "next_atom_beyond_those_A": 3.95, "Voronoi_volume_A3": 13.8}, "nearest_atom_to_that_site_now_A": 0.37, "S_to_that_A": 2.73, "host_atoms_well_off_their_sites": 1, "over_the_lowest_form_eV": {"r²SCAN": 0.91}}, {"form": "E", "S": {"height_A": 1.24, "neighbours_A": {"Ru": [2.26, 2.45, 2.48, 2.84], "Al": [2.26, 2.55, 2.59, 2.69]}, "next_atom_beyond_those_A": 3.53, "Voronoi_volume_A3": 14.9, "from_the_nearest_Ru_site_A": 1.77, "Bader_charge_e": -1.24}, "emptiest_Ru_site_before_it_was_emptied": {"height_A": 1.27, "neighbours_A": {"Al": [2.5, 2.5, 2.57, 2.68, 2.68, 2.77, 2.77], "Ru": [2.53, 2.75, 2.75, 2.95, 3.11]}, "next_atom_beyond_those_A": 3.95, "Voronoi_volume_A3": 13.8}, "nearest_atom_to_that_site_now_A": 2.4, "S_to_that_A": 2.79, "host_atoms_well_off_their_sites": 1, "over_the_lowest_form_eV": {"r²SCAN": 1.09}}, {"form": "F", "S": {"height_A": 2.29, "neighbours_A": {"Al": [2.28, 2.47, 2.58, 2.73, 2.75, 2.98], "Ru": [2.4, 2.58, 2.72]}, "next_atom_beyond_those_A": 3.3, "Voronoi_volume_A3": 14.5, "from_the_nearest_Ru_site_A": 0.62, "Bader_charge_e": -1.31}, "emptiest_Ru_site_before_it_was_emptied": {"height_A": 4.17, "neighbours_A": {"Al": [2.52, 2.55, 2.56, 2.56, 2.58, 2.6, 2.6, 2.61], "Ru": [2.95, 2.95, 2.97, 2.98, 2.98, 3.07]}, "next_atom_beyond_those_A": 4.12, "Voronoi_volume_A3": 13.2}, "nearest_atom_to_that_site_now_A": 2.49, "S_to_that_A": 3.37, "over_the_lowest_form_eV": {"r²SCAN": 1.85}}], "main_hops": [{"hop": 1, "between_forms": ["D", "B"], "atoms_that_move_A": [["Ru", 2.63]], "Ru_at_the_top": {"height_A": 3.16, "neighbours_A": {"S": [2.21], "Al": [2.45, 2.46, 2.51]}, "next_atom_beyond_those_A": 2.9, "Voronoi_volume_A3": 16.7, "Bader_charge_e": -0.94}, "top_over_its_two_ends_eV": {"r²SCAN": [1.04, 1.43]}, "top_over_the_lowest_form_eV": {"r²SCAN": 1.95}}, {"hop": 2, "between_forms": ["B", "E"], "atoms_that_move_A": [["S", 2.74], ["Al", 2.28]], "S_at_the_top": {"height_A": 1.94, "neighbours_A": {"Al": [2.27, 2.43], "Ru": [2.34, 2.48]}, "next_atom_beyond_those_A": 2.75, "Voronoi_volume_A3": 14.7, "Bader_charge_e": -1.26}, "top_over_its_two_ends_eV": {"r²SCAN": [1.48, 0.91]}, "top_over_the_lowest_form_eV": {"r²SCAN": 1.99}}, {"hop": 3, "between_forms": ["F", "C"], "atoms_that_move_A": [["Ru", 2.88], ["Al", 2.32], ["S", 1.36]], "S_at_the_top": {"height_A": 2.24, "neighbours_A": {"Ru": [2.28, 2.38, 2.39], "Al": [2.57, 2.58, 2.71, 2.72]}, "next_atom_beyond_those_A": 3.13, "Voronoi_volume_A3": 14.5, "Bader_charge_e": -0.99}, "top_over_its_two_ends_eV": {"r²SCAN": [1.37, 2.63]}, "top_over_the_lowest_form_eV": {"r²SCAN": 3.22}}], "lowest_route_along_[1-10]": {"hops_in_a_repeat": 13, "repeat_A": {"[1-10]": 4.22, "[11-4]": 0.0}, "highest_hop": 2, "migration_barrier_eV": {"r²SCAN": 1.99, "PBEsol": 1.79, "RPBE": 1.87}}, "lowest_route_along_[11-4]": {"highest_hop": 3, "migration_barrier_eV": {"r²SCAN": 3.22, "PBEsol": 3.06, "RPBE": 2.92}}}], "result": {"in the perfect crystal": {"migration_barrier_eV": {"r²SCAN": 2.17, "PBEsol": 2.06, "RPBE": 1.96}}, "along [1-10]": {"migration_barrier_eV": {"r²SCAN": 1.99, "PBEsol": 1.79, "RPBE": 1.87}}, "along [11-4]": {"migration_barrier_eV": {"r²SCAN": 3.22, "PBEsol": 3.06, "RPBE": 2.92}}, "segregation_energy_eV_negative_if_bound": {"r²SCAN": -1.89, "PBEsol": -1.77, "RPBE": -1.85}, "easiest_top_over_the_lowest_state_in_the_perfect_crystal_eV": {"r²SCAN": 0.11, "PBEsol": 0.01, "RPBE": 0.02}, "easiest_direction_less_the_perfect_crystal_eV": {"r²SCAN": -0.18, "PBEsol": -0.27, "RPBE": -0.09}, "agreement": "The methods agree on the sign. In r²SCAN, PBEsol and RPBE the migration barrier is lower along the boundary. They span 0.18 eV, or 67% of the largest.", "with_the_segregation_energy_counted": {"about": "That difference plus the segregation energy is the change in the activation energy of the flux that this defect carries, while it's dilute and in equilibrium with the perfect crystal. A strongly bound one soon fills its sites, and then gains less. Another defect may carry more.", "easiest_direction_less_the_perfect_crystal_eV": {"r²SCAN": -2.06, "PBEsol": -2.04, "RPBE": -1.94}, "agreement": "The methods agree on the sign. In r²SCAN, PBEsol and RPBE that flux has a lower activation energy along the boundary. They span 0.12 eV, or 6% of the largest."}, "log10_rates": {"about": "The common logarithm of (kT/h) exp(−E/kT), per second, with that migration barrier as E. The prefactor is assumed, and entropies and correlation are left out, so it may be off by a few powers of ten. It's for a defect that is already there.", "at_100_C": {"easiest direction": {"r²SCAN": -14.0, "PBEsol": -11.3, "RPBE": -12.4, "spread": 2.7}, "perfect crystal": {"r²SCAN": -16.4, "PBEsol": -14.9, "RPBE": -13.6, "spread": 2.8}}, "at_400_C": {"easiest direction": {"r²SCAN": -1.8, "PBEsol": -0.3, "RPBE": -0.9, "spread": 1.5}, "perfect crystal": {"r²SCAN": -3.1, "PBEsol": -2.3, "RPBE": -1.5, "spread": 1.6}}}}, "structures": {"of": "S in place of Ru, with one Ru vacancy, at the boundary, relaxed in r²SCAN", "cell_A": [[6.328, 6.328, 0.0], [-6.328, 6.328, 0.0], [0.0, 0.0, 24.4298]], "boundary_at_z_A": 12.21, "symbols": "Al Al Al Al Al Al Al Al Al Al Al Al Ru Ru Ru Ru Ru Ru Ru Ru Ru Al Al Al Al Al Al Al Al Al Al Al Al Al Al Al Al Al Al Al Al Al Al Al Al Al Al Al Al Al Al Al Al Al Al Al Al Al Al Al Al Al Al Al Al Al Al Al Al Al Al Al Al Al Al Al Al Al Al Al Al Ru Ru Ru Ru Ru Ru Ru Ru Ru Ru Ru Ru Ru Ru Ru Ru Ru Ru Ru Ru Ru Ru Ru Ru Ru Ru Ru Ru Ru Ru Ru Ru Ru Ru Ru Ru Ru Ru Ru Ru Ru Ru Ru Ru Ru Ru Ru Ru Ru Ru Ru Ru Ru Ru Ru Ru Ru Ru Ru Ru Ru S", "lowest_form_A": [[2.11, 9.14, 0.0], [2.11, 12.05, 0.0], [-0.0, 12.6, 1.67], [-0.0, 12.6, 22.76], [4.22, 2.82, 0.0], [4.22, 5.72, 0.0], [2.11, 6.27, 1.67], [2.11, 6.27, 22.76], [6.33, 9.14, 0.0], [6.33, 12.05, 0.0], [4.22, 12.6, 1.67], [4.22, 12.6, 22.76], [-0.0, 10.54, 0.0], [-0.0, 7.88, 1.26], [-0.0, 7.88, 23.16], [2.11, 4.21, 0.0], [2.11, 1.55, 1.26], [2.11, 1.55, 23.16], [4.22, 10.54, 0.0], [4.22, 7.88, 1.26], [4.22, 7.88, 23.16], [0.01, 9.96, 2.65], [0.02, 7.02, 3.68], [2.13, 10.54, 4.65], [2.13, 7.78, 5.56], [0.03, 11.22, 6.66], [0.03, 8.47, 7.56], [2.16, 11.96, 8.61], [2.15, 9.13, 9.56], [2.12, 6.39, 10.56], [-0.18, 9.71, 12.84], [-0.05, 6.92, 12.21], [2.07, 6.39, 13.88], [2.06, 9.16, 14.8], [2.08, 11.9, 15.76], [-0.04, 8.43, 16.88], [-0.03, 11.2, 17.82], [2.09, 7.77, 18.87], [2.09, 10.52, 19.77], [-0.02, 7.0, 20.76], [-0.01, 9.95, 21.78], [2.12, 3.63, 2.65], [2.12, 0.69, 3.7], [4.24, 4.2, 4.65], [4.24, 1.47, 5.55], [2.14, 4.9, 6.67], [2.14, 2.17, 7.58], [4.25, 5.69, 8.54], [4.28, 2.7, 9.56], [4.28, 0.06, 10.45], [2.08, 3.47, 12.2], [2.07, 0.34, 12.17], [4.22, 0.01, 13.94], [4.17, 2.68, 14.87], [4.17, 5.65, 15.91], [2.08, 2.13, 16.82], [2.08, 4.89, 17.76], [4.2, 1.44, 18.88], [4.2, 4.18, 19.79], [2.09, 0.68, 20.73], [2.1, 3.62, 21.77], [4.23, 9.96, 2.64], [4.23, 7.02, 3.68], [6.35, 10.53, 4.64], [6.35, 7.79, 5.55], [4.25, 11.23, 6.63], [4.26, 8.45, 7.53], [6.38, 12.0, 8.54], [6.39, 9.04, 9.56], [6.27, 6.44, 10.44], [4.33, 9.65, 12.47], [4.22, 6.89, 12.2], [6.24, 6.32, 13.96], [6.31, 8.99, 14.85], [6.3, 11.96, 15.92], [4.19, 8.44, 16.87], [4.19, 11.19, 17.78], [6.3, 7.76, 18.88], [6.31, 10.51, 19.79], [4.2, 7.0, 20.76], [4.21, 9.95, 21.78], [2.12, 11.24, 2.19], [2.12, 8.45, 2.94], [0.02, 11.97, 4.16], [0.02, 9.16, 5.09], [0.03, 6.35, 6.1], [2.15, 9.86, 7.13], [2.14, 7.05, 8.06], [0.04, 10.55, 9.27], [0.06, 7.76, 10.02], [2.1, 8.42, 12.2], [-0.02, 7.72, 14.42], [-0.07, 10.52, 15.31], [2.08, 7.04, 16.36], [2.08, 9.83, 17.29], [-0.02, 6.32, 18.34], [-0.02, 9.13, 19.35], [-0.02, 11.96, 20.28], [2.1, 8.44, 21.49], [2.1, 11.23, 22.24], [4.23, 4.91, 2.19], [4.23, 2.12, 2.94], [2.13, 5.64, 4.16], [2.13, 2.84, 5.1], [2.13, 0.02, 6.13], [4.26, 3.54, 7.14], [4.24, 0.7, 8.03], [2.14, 4.24, 9.29], [2.15, 1.44, 10.05], [4.19, 4.77, 10.95], [4.15, 2.01, 12.21], [4.12, 4.77, 13.5], [2.08, 1.35, 14.33], [2.06, 4.2, 15.15], [4.16, 0.66, 16.39], [4.18, 3.5, 17.32], [2.09, -0.01, 18.28], [2.08, 2.81, 19.32], [2.09, 5.63, 20.26], [4.2, 2.11, 21.49], [4.21, 4.9, 22.24], [6.34, 11.24, 2.19], [6.34, 8.45, 2.94], [4.24, 11.98, 4.16], [4.24, 9.15, 5.07], [4.24, 6.34, 6.1], [6.36, 9.86, 7.11], [6.39, 7.04, 8.04], [4.31, 10.52, 9.16], [4.21, 7.84, 10.03], [6.26, 11.09, 10.96], [6.4, 8.29, 12.22], [6.29, 11.1, 13.48], [4.16, 7.76, 14.39], [4.22, 10.5, 15.22], [6.32, 6.99, 16.39], [6.3, 9.82, 17.31], [4.19, 6.32, 18.33], [4.2, 9.13, 19.34], [4.2, 11.96, 20.27], [6.32, 8.44, 21.49], [6.32, 11.23, 22.24], [1.38, 10.65, 11.41]], "top_of_the_easiest_route_A": [[2.11, 9.14, 0.0], [2.11, 12.05, 0.0], [0.0, 12.6, 1.67], [0.0, 12.6, 22.76], [4.22, 2.82, 0.0], [4.22, 5.72, 0.0], [2.11, 6.27, 1.67], [2.11, 6.27, 22.76], [6.33, 9.14, 0.0], [6.33, 12.05, 0.0], [4.22, 12.6, 1.67], [4.22, 12.6, 22.76], [0.0, 10.54, 0.0], [0.0, 7.88, 1.26], [0.0, 7.88, 23.16], [2.11, 4.21, 0.0], [2.11, 1.55, 1.26], [2.11, 1.55, 23.16], [4.22, 10.54, 0.0], [4.22, 7.88, 1.26], [4.22, 7.88, 23.16], [0.01, 9.96, 2.64], [0.01, 7.02, 3.68], [2.12, 10.54, 4.65], [2.12, 7.78, 5.58], [0.01, 11.23, 6.62], [-0.02, 8.48, 7.48], [2.14, 11.94, 8.63], [2.42, 9.41, 9.63], [2.19, 6.24, 10.63], [-0.05, 9.82, 12.83], [-0.05, 6.92, 12.08], [2.08, 6.4, 13.86], [2.07, 9.07, 14.86], [2.11, 11.92, 15.81], [-0.02, 8.44, 16.84], [-0.01, 11.21, 17.81], [2.1, 7.76, 18.87], [2.1, 10.52, 19.78], [-0.01, 7.0, 20.75], [-0.0, 9.94, 21.78], [2.12, 3.63, 2.65], [2.11, 0.7, 3.7], [4.22, 4.22, 4.66], [4.23, 1.47, 5.53], [2.12, 4.95, 6.69], [2.11, 2.15, 7.57], [4.2, 5.67, 8.57], [4.2, 2.72, 9.52], [4.21, 0.05, 10.52], [2.09, 3.5, 12.13], [2.09, 0.56, 12.2], [4.19, -0.0, 13.87], [4.24, 2.7, 14.88], [4.2, 5.64, 15.91], [2.1, 2.13, 16.85], [2.1, 4.88, 17.76], [4.21, 1.44, 18.87], [4.21, 4.18, 19.79], [2.1, 0.68, 20.74], [2.1, 3.62, 21.78], [4.22, 9.95, 2.65], [4.22, 7.01, 3.7], [6.33, 10.54, 4.64], [6.34, 7.77, 5.57], [4.24, 11.21, 6.6], [4.26, 8.47, 7.57], [6.42, 12.02, 8.52], [6.38, 8.98, 9.54], [6.31, 6.36, 10.51], [4.22, 9.75, 12.5], [4.26, 6.9, 12.22], [6.34, 6.32, 13.89], [6.3, 9.02, 14.85], [6.31, 11.96, 15.91], [4.21, 8.44, 16.86], [4.21, 11.2, 17.78], [6.32, 7.76, 18.87], [6.32, 10.51, 19.78], [4.21, 7.0, 20.75], [4.21, 9.95, 21.78], [2.11, 11.24, 2.19], [2.12, 8.45, 2.94], [0.01, 11.98, 4.16], [0.01, 9.16, 5.06], [0.01, 6.36, 6.12], [2.12, 9.86, 7.13], [0.02, 10.5, 9.19], [2.09, 7.16, 8.2], [2.07, 8.41, 12.16], [2.12, 11.09, 13.36], [-0.03, 7.69, 14.34], [-0.02, 10.54, 15.3], [2.09, 7.02, 16.36], [2.1, 9.82, 17.31], [-0.01, 6.32, 18.32], [-0.01, 9.13, 19.34], [-0.01, 11.96, 20.27], [2.1, 8.44, 21.49], [2.11, 11.23, 22.24], [4.22, 4.91, 2.19], [4.22, 2.13, 2.93], [2.11, 5.65, 4.16], [2.12, 2.84, 5.1], [2.12, 0.01, 6.14], [4.23, 3.52, 7.12], [4.21, 0.68, 8.03], [2.1, 4.22, 9.25], [2.15, 1.42, 10.04], [4.31, 4.71, 10.99], [4.2, 2.1, 12.21], [4.14, 4.79, 13.5], [2.11, 1.42, 14.39], [2.08, 4.2, 15.13], [4.2, 0.67, 16.37], [4.2, 3.5, 17.32], [2.1, -0.01, 18.29], [2.1, 2.81, 19.34], [2.1, 5.63, 20.27], [4.21, 2.11, 21.49], [4.22, 4.9, 22.24], [6.33, 11.24, 2.19], [6.34, 8.45, 2.94], [4.22, 11.98, 4.15], [4.23, 9.15, 5.09], [4.21, 6.36, 6.14], [6.36, 9.86, 7.1], [6.35, 6.98, 8.06], [4.43, 10.63, 9.16], [4.21, 7.79, 10.06], [6.26, 11.05, 10.96], [6.35, 8.39, 12.22], [6.34, 11.11, 13.48], [4.19, 7.73, 14.4], [4.22, 10.51, 15.22], [6.33, 7.0, 16.37], [6.32, 9.83, 17.31], [4.2, 6.32, 18.33], [4.21, 9.13, 19.34], [4.21, 11.96, 20.27], [6.32, 8.44, 21.49], [6.32, 11.23, 22.24], [0.46, 8.46, 10.27]]}, "notes_on_the_results": {"doubts": ["For S in place of Ru, with one Ru vacancy, at the boundary: its route along [1-10] passes a form with an atom on another element's site, and such routes weren't sought systematically.", "For S in place of Ru, with one Ru vacancy, at the boundary: its route along [11-4] passes a form with an atom on another element's site, and such routes weren't sought systematically.", "For S in place of Ru, with one Ru vacancy, in the perfect crystal: its lowest form has an atom on another element's site, and might come apart. Such forms weren't sought systematically, so other cells may have one that was missed. In r²SCAN, at the relaxations' settings, it lies 0.37 eV under the lowest relaxed form with none, from which its barriers would be that much lower.", "For S in place of Ru, with one Ru vacancy, in the perfect crystal: its route in any direction passes a form with an atom on another element's site, and such routes weren't sought systematically."]}, "run_times": ["search for forms and paths on the learned potential PET-MAD (143 atoms): 4,707 s on 16 vCPUs (AMD EPYC).", "r²SCAN relaxations of forms, paths and saddles in the DFT code, 13 runs (143 atoms): 10 to 172 s each on one H100.", "force constants on the learned potential PET-MAD, from which DFT's optimiser starts, 8 runs (143 atoms): 33 to 247 s each on 8 vCPUs (AMD EPYC, Intel Xeon).", "search for forms and paths on the learned potential PET-MAD, 18 runs (127 to 143 atoms): 3 to 598 s each on 8 vCPUs (AMD EPYC, Intel Xeon).", "r²SCAN single point, with a search for lower electronic states, in the DFT code, 17 runs (127 to 432 atoms): 32 to 202 s each on one H100.", "PBEsol stresses of the perfect crystal, for its lattice, in the DFT code (2 atoms): 5 s on 16 vCPUs (AMD EPYC).", "PBEsol single point, with a search for lower electronic states, in the DFT code, 6 runs (127 to 143 atoms): 20 to 26 s each on one H100.", "RPBE stresses of the perfect crystal, for its lattice, in the DFT code (2 atoms): 5 s on 16 vCPUs (AMD EPYC).", "RPBE single point, with a search for lower electronic states, in the DFT code, 6 runs (127 to 143 atoms): 19 to 24 s each on one H100.", "r²SCAN single point, with a search for lower electronic states, in the DFT code, 2 runs (128 to 144 atoms): 28 to 34 s each on one H200.", "PBEsol single point, with a search for lower electronic states, in the DFT code, 2 runs (128 to 144 atoms): 17 s each on one H200.", "RPBE single point, with a search for lower electronic states, in the DFT code, 2 runs (128 to 144 atoms): 17 to 19 s each on one H200.", "r²SCAN relaxations of forms, paths and saddles in the DFT code, 8 runs (127 atoms): 189 to 1,732 s each on 8 vCPUs (AMD EPYC, Intel Xeon).", "r²SCAN relaxation (127 atoms): 116 s on 8 vCPUs (AMD EPYC).", "r²SCAN relaxation (431 atoms): 17 s on one H100."]}